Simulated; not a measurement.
{"formula": "Ba5Ga2Ge", "space_group": "I4/mcm", "property": "magnetic ground state among collinear orders", "method": {"name": "r²SCAN", "program": "dft", "known_error": "On metals with no moment on V to Ni or in an f shell in our tests, it told rightly whether a magnet has a net moment or is an antiferromagnet in 4 of 7, gave moments to 7 of 18 that have no magnetic order, and made weak magnets' moments several times too large. Its competing phases and elements may have used any of our builds. Put on one zero, their energies agreed within 0.13 meV per atom in nine of ten, but about one magnetic run in fifty ended in another state."}, "notes": ["The moments are spins alone, and a site's is that within a sphere whose radius is about 0.4 of its atom's shortest bond.", "A label such as Ba1 counts that element's sites, in the structure's order.", "The polarisation is averaged over about 0.1 eV."], "caution": "Some of these results are doubtful; see the notes after them.", "structure": {"cell": {"a": 8.624, "c": 16.83}, "sites": [["Ba", "4c", 0, 0, 0], ["Ba", "16l", 0.1848, 0.6848, 0.1472], ["Ga", "8h", 0.3992, 0.8992, 0], ["Ge", "4a", 0, 0, 0.25]], "relaxed_in": "r²SCAN", "starting_structure": "a guess, made by putting other elements into a known structure and scaling its cell"}, "values": {"magnetic_order": "ferromagnetic", "kind_of_order_is_decided_in_this_method": false, "net_moment_μB_per_formula_unit": 1.68, "magnetisation_T": 0.063, "site_moments_μB": {"Ba1": 0.06, "Ba2": 0.09, "Ga": 0.04}, "spin_polarisation_at_fermi_level_percent": 65, "list_of_orders": [{"order": "parallel spins", "energy_meV_per_magnetic_atom": -0.7}, {"order": "no moments", "energy_meV_per_magnetic_atom": 19.8}]}, "ground_state": {"method": "r²SCAN", "program": "dft", "energy_above_hull_meV_per_atom": 32}, "notes_on_the_results": {"notes": ["By their coarse meshes of k-points, the list's energies can be several meV off.", "The magnetic order is undecided, since the lowest states are too close to rank with confidence. One of them has a net moment of 0.5 μB per formula unit, and the values are for another. DFT often gives a metal weak moments that the real one lacks, so this one's may not be real.", "This is the lowest state found from eight collinear starts. The list's distances and energies, per Ba, are from rougher runs with fewer k-points, on the structure relaxed from parallel spins. With the two compared states relaxed and with the full k-points, the best other state lies 19.3 meV per Ba higher. Most of the moment lies outside the spheres of the atoms that count as magnetic, so these energies aren't couplings between those atoms' spins. One rougher run, whose opposed spins are slight within the atomic spheres, ended 6.4 meV per Ba above parallel spins, and isn't counted among the other states. So parallel spins may lead by less or not at all."]}}